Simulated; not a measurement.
{"formula": "CeCm2O6", "space_group": "P-3m1", "property": "magnetic ground state among collinear orders", "method": {"name": "r²SCAN", "program": "dft", "known_error": "On compounds of Ce, Yb and the actinides in our tests, it told rightly whether a magnet has a net moment or is an antiferromagnet in 29 of 41, and gave moments to 30 of 43 that have no magnetic order."}, "notes": ["The moments are spins alone, and a site's is that within a sphere whose radius is about 0.4 of its atom's shortest bond.", "A label such as O1 counts that element's sites, in the structure's order.", "The values with spin–orbit coupling rest on a further run, with no atom moved and the spins started along c. All the others leave it out.", "The polarisation is averaged over about 0.1 eV.", "Nearly all the compounds of Cm from which the hull is built are copies of like elements' compounds, so a missing competing phase is likelier than usual.", "r²SCAN leaves the 4f electron of trivalent Ce at the Fermi level, which can make an insulator a metal. A partly filled 4f shell has several states in r²SCAN, and a calculation can end in one that is up to 0.1 eV per atom above the lowest.", "Without a U, r²SCAN can turn an insulating oxide or halide with moments into a metal.", "r²SCAN can choose the wrong magnetic order in a metal."], "caution": "Some of these results are doubtful; see the notes after them.", "structure": {"cell": {"a": 3.829, "c": 9.418}, "sites": [["Ce", "1a", 0, 0, 0], ["Cm", "2d", "1/3", "2/3", 0.3333], ["O", "2c", 0, 0, 0.2523], ["O", "2d", "1/3", "2/3", 0.0837], ["O", "2d", "1/3", "2/3", 0.583]], "relaxed_in": "r²SCAN", "starting_structure": "a guess, made by putting other elements into another crystal's structure, with its cell estimated from like compounds, by learned potentials and a fit to DFT's volumes"}, "values": {"magnetic_order": "ferromagnetic", "kind_of_order_is_decided_in_this_method": false, "net_moment_μB_per_formula_unit": 12.0, "magnetisation_T": 1.17, "site_moments_μB": {"Ce": 0.05, "Cm": 5.9, "O1": -0.14, "O2": -0.04, "O3": -0.2}, "spin_polarisation_at_fermi_level_percent": 100, "whole_band_gap_of_the_insulating_spin_eV": 2.57, "with_spin_orbit": {"sizes_of_spin_moments_μB": {"Cm": 5.65, "O": {"from": 0.02, "to": 0.16}}, "net_spin_moment_μB_per_formula_unit": 11.63}, "without_it_on_the_same_k_points": {"sizes_of_spin_moments_μB": {"Cm": 5.9, "O": {"from": 0.04, "to": 0.2}}, "net_spin_moment_μB_per_formula_unit": 12.0}, "list_of_orders": [{"order": "parallel spins", "energy_meV_per_magnetic_atom": 0}, {"order": "spins opposed in none of the Cm–Cm pairs at 3.83 Å and all at 6.66 Å", "energy_meV_per_magnetic_atom": 1.1}, {"order": "spins opposed in 1/3 of the Cm–Cm pairs at 3.83 Å and none at 6.66 Å", "energy_meV_per_magnetic_atom": 29}, {"order": "spins opposed in 1/3 of the Cm–Cm pairs at 3.83 Å and all at 6.66 Å", "energy_meV_per_magnetic_atom": 31}]}, "ground_state": {"method": "r²SCAN", "program": "dft", "energy_above_hull_meV_per_atom": 7}, "notes_on_the_results": {"notes": ["By their coarse meshes of k-points, the list's energies can be several meV off.", "The magnetic order is undecided, since the lowest states are too close to rank with confidence. One of them has opposed spins and no net moment, and the values are for another.", "This is the lowest state found from nine collinear starts. The list's distances and energies, per Cm, are from rougher runs with fewer k-points, on the structure relaxed from parallel spins. With the full k-points, and relaxed only where that promised a gain, the best other state lies 1.4 meV per Cm higher. The list leaves out further states, from +32 up.", "It is a half-metal, with its gap in the minority spin."]}}